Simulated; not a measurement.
{"subject": "Diffusion of Al in place of Si, with one Si vacancy, along the (114)[1-10] symmetric tilt boundary of WSi2 (C11b)", "series": ["Vacancies, alone or with a guest, diffusing along the (114)[1-10] symmetric tilt boundary of WSi2 (C11b), in which the moving element changes", "Diffusion of Al in place of Si, with one Si vacancy, along grain boundaries of WSi2 (C11b), in which the boundary changes"], "method": "Plane-wave PAW r²SCAN, at a cutoff of 330 eV, with no spin–orbit coupling, zero-point energy, tunnelling or entropy. The periodic cell has 144 sites and one defect, 9.1 Å from its images. Its size is fixed, as are the atoms at its second boundary, 12.0 Å away. The perfect crystal's cell has 81 sites, and meshes that are about as dense. The perfect crystal's lowest form was also relaxed in r²SCAN in a cell of 432 sites. That changes its lowest energy by -0.64 eV in r²SCAN, -0.55 eV in PBEsol and -0.53 eV in RPBE, and the segregation energies count from there. The perfect crystal's barriers are still the smaller cell's. A learned potential proposed the defect's forms and the hops between them, some of several atoms at once, within about 4.5 Å of the boundary. An optimiser of ours then relaxed on r²SCAN's forces the forms that might be lowest, and the forms and saddles of the lowest routes, aiming at 0.03 eV/Å, on 4 k-points and with a Gaussian smearing of 0.25 eV. Those runs had no spin. It passed by those of the host's hops that the potential, corrected by the case's DFT results, put about 0.3 eV or more under their route's top. Hops in which atoms pass from site to site in a ring round the cell, or that take an antisite about half its width from the rest of the defect, were left out. Each relaxed hop was traced from end to end, in steps that move no atom by more than about 1 Å, so a short one may have no points but its ends and its top. No frequencies were calculated. Each energy is a single point on 29 k-points, with a search for lower electronic states, extrapolated from a smearing of 0.15 eV. There the program solves a few k-points and interpolates to the rest, and the search's trials take a coarser mesh. The other methods are such single points on r²SCAN's deciding structures, on 29 k-points, scaled to their own volume of WSi2: PBEsol (330 eV, lengths × 0.9988) and RPBE (330 eV, lengths × 1.011). Lengths, charges and moments are r²SCAN's. A route is a chain of hops that carries Al on without end, at least partly along the named direction, and its migration barrier is its highest point over that defect's lowest form. A guest and its vacancy or extra atom travel together, within about half the cell's width, so routes on which they part are left out. Of the host's atoms only Si was sent from site to site, so forms and routes with antisites weren't sought, though any that turned up count. They could raise or lower the barrier. Each migration barrier counts from the lowest state in its own cell, so where the boundary binds the mover it can have a higher one than the crystal and still carry more.", "known_errors": "In random cases without a gap, a second search, twice as hard and on another potential, changed the easiest direction's value by 0.03 eV on average (2% of the mean value), and by over 0.1 eV in 4 of 32, and the other direction's by 0.02 eV on average (1% of the mean value), and by over 0.1 eV in 3 of 32. In tests, mostly of metals' grain boundaries, a new search in a cell of about twice the area changed the easiest direction's value by 0.15 eV on average (8% of the mean value), and by over 0.1 eV in 7 of 12, and the other direction's by 0.13 eV on average (6% of the mean value), and by over 0.1 eV in 3 of 11. One ordered boundary or interface at 0 K isn't a real one, which is more disordered and has many routes. In MoSi2 and WSi2 a defect's energy can converge slowly with the cell's size. So a weak binding's sign may differ at a lower coverage. ", "lab_check": "Too few measurements could be compared to pass or fail our migration barriers in conducting compounds. The mean error of r²SCAN was 1.56 eV for 3 loosely measured activation energies of guests in films of TiN (205% of their size, with all of ours too high). Such measurements disagree widely, and a film may have open gaps between its grains.", "clean_boundary": {"method": "r²SCAN", "crystal": "C11b", "disorientation_deg": 81.48, "energy_J_m2": 2.038, "excess_volume_A": 0.17, "work_of_separation_J_m2": 3.56, "roomiest_hole_radius_A": 2.04, "roomiest_hole_radius_in_the_bulk_A": 1.74, "repeat_in_coincidence_cells": 1, "found_by": "A search of 1,028 trials on interatomic potentials, ranked by the learned PET-MAD, varied the grains' slide, the boundary's number of atoms and its repeat, at the crystal's composition. r²SCAN relaxed the lowest candidates, and this is the lowest of those that ended soundly, or the simplest that ties with it. Another form lies within 3% of its energy."}, "in_the_perfect_crystal": [{"defect": "Al in place of Si, with one Si vacancy", "searched": {"PET-MAD": {"starts": 42, "forms": 11, "paths": 21}, "r²SCAN": {"forms": 10, "paths": 2, "further_tops_looked_at": 1}}, "forms": [{"form": "A", "Al": {"neighbours_A": {"Si": [2.56, 2.56, 2.64, 2.72, 2.94, 2.94], "W": [2.6, 2.62, 2.7, 2.7, 2.85]}, "next_atom_beyond_those_A": 3.33, "Voronoi_volume_A3": 15.1, "from_the_nearest_Si_site_A": 0.21, "Bader_charge_e": 2.0}, "emptiest_Si_site_before_it_was_emptied": {"neighbours_A": {"Si": [2.58, 2.63, 2.63, 2.63, 2.63, 3.21, 3.21, 3.21, 3.21], "W": [2.61, 2.61, 2.61, 2.61, 2.61]}, "next_atom_beyond_those_A": 4.12, "Voronoi_volume_A3": 13.4}, "nearest_atom_to_that_site_now_A": 2.42, "Al_to_that_A": 2.42, "over_the_lowest_form_eV": {"r²SCAN": 0.0}}, {"form": "B", "Al": {"neighbours_A": {"Si": [2.58, 2.6, 2.6, 2.62, 2.66, 3.16, 3.16, 3.21, 3.21], "W": [2.6, 2.65, 2.67, 2.67, 2.69]}, "next_atom_beyond_those_A": 4.13, "Voronoi_volume_A3": 13.7, "from_the_nearest_Si_site_A": 0.04, "Bader_charge_e": 2.07}, "emptiest_Si_site_before_it_was_emptied": {"neighbours_A": {"Si": [2.58, 2.63, 2.63, 2.63, 2.63, 3.21, 3.21, 3.21, 3.21], "W": [2.61, 2.61, 2.61, 2.61, 2.61]}, "next_atom_beyond_those_A": 4.12, "Voronoi_volume_A3": 13.4}, "nearest_atom_to_that_site_now_A": 2.43, "Al_to_that_A": 4.47, "over_the_lowest_form_eV": {"r²SCAN": 0.02}}, {"form": "C", "Al": {"neighbours_A": {"Si": [2.59, 2.61, 2.61, 2.62, 2.69, 3.18, 3.18, 3.21, 3.21], "W": [2.61, 2.63, 2.67, 2.67, 2.68]}, "next_atom_beyond_those_A": 4.12, "Voronoi_volume_A3": 13.7, "from_the_nearest_Si_site_A": 0.04, "Bader_charge_e": 2.06}, "emptiest_Si_site_before_it_was_emptied": {"neighbours_A": {"Si": [2.58, 2.63, 2.63, 2.63, 2.63, 3.21, 3.21, 3.21, 3.21], "W": [2.61, 2.61, 2.61, 2.61, 2.61]}, "next_atom_beyond_those_A": 4.12, "Voronoi_volume_A3": 13.4}, "nearest_atom_to_that_site_now_A": 2.45, "Al_to_that_A": 4.53, "over_the_lowest_form_eV": {"r²SCAN": 0.04}}, {"form": "D", "Al": {"neighbours_A": {"Si": [2.57, 2.57, 2.57, 2.63, 2.63, 3.18, 3.19, 3.29], "W": [2.64, 2.65, 2.65, 2.68, 2.68]}, "next_atom_beyond_those_A": 4.01, "Voronoi_volume_A3": 13.7, "from_the_nearest_Si_site_A": 0.04, "Bader_charge_e": 2.06}, "emptiest_Si_site_before_it_was_emptied": {"neighbours_A": {"Si": [2.58, 2.63, 2.63, 2.63, 2.63, 3.21, 3.21, 3.21, 3.21], "W": [2.61, 2.61, 2.61, 2.61, 2.61]}, "next_atom_beyond_those_A": 4.12, "Voronoi_volume_A3": 13.4}, "nearest_atom_to_that_site_now_A": 2.44, "Al_to_that_A": 3.17, "over_the_lowest_form_eV": {"r²SCAN": 0.15}}], "main_hops": [{"hop": 1, "between_forms": ["A", "A"], "atoms_that_move_A": [["Al", 2.21]], "Al_at_the_top": {"neighbours_A": {"W": [2.43, 2.43], "Si": [2.58, 2.58, 2.58, 2.58]}, "next_atom_beyond_those_A": 3.23, "Voronoi_volume_A3": 16.6, "Bader_charge_e": 2.0}, "top_over_its_two_ends_eV": {"r²SCAN": [0.59, 0.59]}, "top_over_the_lowest_form_eV": {"r²SCAN": 0.59}}, {"hop": 2, "between_forms": ["A", "D"], "atoms_that_move_A": [["Si", 2.29]], "Si_at_the_top": {"neighbours_A": {"W": [2.36, 2.38], "Al": [2.52], "Si": [2.54, 2.65, 2.68]}, "next_atom_beyond_those_A": 3.13, "Voronoi_volume_A3": 16.5, "Bader_charge_e": -0.11}, "top_over_its_two_ends_eV": {"r²SCAN": [0.67, 0.51]}, "top_over_the_lowest_form_eV": {"r²SCAN": 0.67}}], "lowest_route_in_any_direction": {"hops_in_a_repeat": 10, "repeat_A": 4.54, "highest_hop": 2, "migration_barrier_eV": {"r²SCAN": 0.67, "PBEsol": 0.67, "RPBE": 0.61}}}], "at_the_boundary": [{"defect": "Al in place of Si, with one Si vacancy", "searched": {"PET-MAD": {"starts": 292, "forms": 311, "paths": 492}, "r²SCAN": {"forms": 32, "paths": 12, "further_tops_looked_at": 2}}, "forms": [{"form": "A", "Al": {"height_A": 0.55, "neighbours_A": {"W": [2.68, 2.72, 2.75, 2.95, 3.13, 3.16, 3.2], "Si": [2.79, 2.9, 2.93, 2.99, 3.2, 3.2]}, "next_atom_beyond_those_A": 3.47, "Voronoi_volume_A3": 17.9, "from_the_nearest_Si_site_A": 0.77, "Bader_charge_e": 1.38}, "emptiest_Si_site_before_it_was_emptied": {"height_A": 0.21, "neighbours_A": {"Si": [2.33, 2.33, 2.53, 2.56, 2.79, 3.0], "W": [2.45, 2.55, 2.67, 2.94]}, "next_atom_beyond_those_A": 3.39, "Voronoi_volume_A3": 13.5}, "nearest_atom_to_that_site_now_A": 1.66, "Al_to_that_A": 1.66, "over_the_lowest_form_eV": {"r²SCAN": 0.0}}, {"form": "B", "Al": {"height_A": 0.59, "neighbours_A": {"W": [2.61, 2.72, 2.72, 3.07, 3.11, 3.13, 3.24], "Si": [2.76, 2.84, 2.95, 3.0, 3.16, 3.18]}, "next_atom_beyond_those_A": 3.35, "Voronoi_volume_A3": 17.4, "from_the_nearest_Si_site_A": 0.68, "Bader_charge_e": 1.52}, "emptiest_Si_site_before_it_was_emptied": {"height_A": 0.21, "neighbours_A": {"Si": [2.33, 2.33, 2.53, 2.56, 2.79, 3.0], "W": [2.45, 2.55, 2.67, 2.94]}, "next_atom_beyond_those_A": 3.39, "Voronoi_volume_A3": 13.5}, "nearest_atom_to_that_site_now_A": 1.69, "Al_to_that_A": 1.74, "host_atoms_well_off_their_sites": 2, "over_the_lowest_form_eV": {"r²SCAN": 0.1}}, {"form": "C", "Al": {"height_A": 2.99, "neighbours_A": {"W": [2.62, 2.66, 2.67, 2.72, 2.73], "Si": [2.65, 2.65, 2.66, 2.67, 2.98, 3.17, 3.18, 3.2, 3.21]}, "next_atom_beyond_those_A": 4.01, "Voronoi_volume_A3": 14.7, "from_the_nearest_Si_site_A": 0.12, "Bader_charge_e": 1.85}, "emptiest_Si_site_before_it_was_emptied": {"height_A": 0.21, "neighbours_A": {"Si": [2.33, 2.33, 2.53, 2.56, 2.79, 3.0], "W": [2.45, 2.55, 2.67, 2.94]}, "next_atom_beyond_those_A": 3.39, "Voronoi_volume_A3": 13.5}, "nearest_atom_to_that_site_now_A": 1.54, "Al_to_that_A": 4.18, "host_atoms_well_off_their_sites": 1, "over_the_lowest_form_eV": {"r²SCAN": 0.54}}, {"form": "D", "Al": {"height_A": 2.51, "neighbours_A": {"Si": [2.56, 2.59, 2.66, 2.71, 3.0, 3.16], "W": [2.68, 2.69, 2.7, 2.75, 2.78]}, "next_atom_beyond_those_A": 3.24, "Voronoi_volume_A3": 15.2, "from_the_nearest_Si_site_A": 0.18, "Bader_charge_e": 1.92}, "emptiest_Si_site_before_it_was_emptied": {"height_A": 1.71, "neighbours_A": {"Si": [2.39, 2.54, 2.58, 2.62, 2.79, 2.79], "W": [2.53, 2.55, 2.56, 2.76]}, "next_atom_beyond_those_A": 3.08, "Voronoi_volume_A3": 13.4}, "nearest_atom_to_that_site_now_A": 1.68, "Al_to_that_A": 2.4, "host_atoms_well_off_their_sites": 1, "over_the_lowest_form_eV": {"r²SCAN": 0.97}}, {"form": "E", "Al": {"height_A": 1.75, "neighbours_A": {"Si": [2.4, 2.51, 2.6, 2.7, 2.74, 2.86], "W": [2.59, 2.67, 2.74, 2.88]}, "next_atom_beyond_those_A": 3.35, "Voronoi_volume_A3": 14.8, "from_the_nearest_Si_site_A": 0.28, "Bader_charge_e": 1.92}, "emptiest_Si_site_before_it_was_emptied": {"height_A": 2.6, "neighbours_A": {"Si": [2.56, 2.58, 2.58, 2.62, 2.63], "W": [2.58, 2.6, 2.62, 2.62, 2.64]}, "next_atom_beyond_those_A": 3.16, "Voronoi_volume_A3": 13.3}, "nearest_atom_to_that_site_now_A": 1.89, "Al_to_that_A": 2.31, "host_atoms_well_off_their_sites": 1, "over_the_lowest_form_eV": {"r²SCAN": 1.39}}, {"form": "F", "Al": {"height_A": 1.14, "neighbours_A": {"Si": [2.42, 2.81, 2.96], "W": [2.58, 2.62, 2.7, 2.71, 2.77]}, "next_atom_beyond_those_A": 3.13, "Voronoi_volume_A3": 17.0, "from_the_nearest_Si_site_A": 0.06, "Bader_charge_e": 1.51}, "emptiest_Si_site_before_it_was_emptied": {"height_A": 3.08, "neighbours_A": {"Si": [2.55, 2.63, 2.63, 2.63, 2.63, 3.08, 3.19, 3.2, 3.21], "W": [2.57, 2.61, 2.62, 2.65, 2.65]}, "next_atom_beyond_those_A": 4.09, "Voronoi_volume_A3": 13.4}, "nearest_atom_to_that_site_now_A": 2.46, "Al_to_that_A": 2.52, "over_the_lowest_form_eV": {"r²SCAN": 2.53}}], "main_hops": [{"hop": 1, "between_forms": ["E", "D"], "atoms_that_move_A": [["Al", 2.13], ["Si", 1.04], ["Si", 0.9]], "Al_at_the_top": {"height_A": 2.12, "neighbours_A": {"Si": [2.46, 2.48, 2.48, 2.65, 2.85], "W": [2.49, 2.66, 2.98]}, "next_atom_beyond_those_A": 3.19, "Voronoi_volume_A3": 16.1, "Bader_charge_e": 1.93}, "top_over_its_two_ends_eV": {"r²SCAN": [0.41, 0.83]}, "top_over_the_lowest_form_eV": {"r²SCAN": 1.8}}, {"hop": 2, "between_forms": ["one that isn't listed", "F"], "atoms_that_move_A": [["Si", 2.43]], "Si_at_the_top": {"height_A": 2.81, "neighbours_A": {"W": [2.37, 2.44, 2.9], "Si": [2.46, 2.51, 2.58, 2.83, 2.92]}, "next_atom_beyond_those_A": 3.2, "Voronoi_volume_A3": 16.1, "Bader_charge_e": 0.08}, "top_over_the_lowest_form_eV": {"r²SCAN": 3.08}}, {"hop": 3, "between_forms": ["F", "C"], "atoms_that_move_A": [["Al", 2.41], ["Si", 1.68]], "Al_at_the_top": {"height_A": 1.57, "neighbours_A": {"Si": [2.36], "W": [2.45, 2.55, 2.56, 2.6]}, "next_atom_beyond_those_A": 2.95, "Voronoi_volume_A3": 16.7, "Bader_charge_e": 1.58}, "top_over_its_two_ends_eV": {"r²SCAN": [0.6, 2.58]}, "top_over_the_lowest_form_eV": {"r²SCAN": 3.13}}], "lowest_route_along_[1-10]": {"hops_in_a_repeat": 12, "repeat_A": {"[1-10]": 4.54, "[22-1]": 0.0}, "highest_hop": 1, "migration_barrier_eV": {"r²SCAN": 1.8, "PBEsol": 1.88, "RPBE": 1.74}}, "lowest_route_along_[22-1]": {"hops_in_a_repeat": 23, "repeat_A": {"[1-10]": 2.27, "[22-1]": 5.99}, "highest_hop": 3, "migration_barrier_eV": {"r²SCAN": 3.13, "PBEsol": 3.08, "RPBE": 2.86}}}], "result": {"in the perfect crystal": {"migration_barrier_eV": {"r²SCAN": 0.67, "PBEsol": 0.67, "RPBE": 0.61}}, "along [1-10]": {"migration_barrier_eV": {"r²SCAN": 1.8, "PBEsol": 1.88, "RPBE": 1.74}}, "along [22-1]": {"migration_barrier_eV": {"r²SCAN": 3.13, "PBEsol": 3.08, "RPBE": 2.86}}, "segregation_energy_eV_negative_if_bound": {"r²SCAN": -2.0, "PBEsol": -2.08, "RPBE": -1.81}, "easiest_top_over_the_lowest_state_in_the_perfect_crystal_eV": {"r²SCAN": -0.2, "PBEsol": -0.21, "RPBE": -0.07}, "easiest_direction_less_the_perfect_crystal_eV": {"r²SCAN": 1.14, "PBEsol": 1.21, "RPBE": 1.12}, "agreement": "The methods agree on the sign. In r²SCAN, PBEsol and RPBE the migration barrier is higher along the boundary. They span 0.09 eV, or 7% of the largest.", "with_the_segregation_energy_counted": {"about": "That difference plus the segregation energy is the change in the activation energy of the flux that this defect carries, while it's dilute and in equilibrium with the perfect crystal. A strongly bound one soon fills its sites, and then gains less. Another defect may carry more.", "easiest_direction_less_the_perfect_crystal_eV": {"r²SCAN": -0.86, "PBEsol": -0.88, "RPBE": -0.69}, "agreement": "The methods agree on the sign. In r²SCAN, PBEsol and RPBE that flux has a lower activation energy along the boundary. They span 0.19 eV, or 22% of the largest."}, "log10_rates": {"about": "The common logarithm of (kT/h) exp(−E/kT), per second, with that migration barrier as E. The prefactor is assumed, and entropies and correlation are left out, so it may be off by a few powers of ten. It's for a defect that is already there.", "at_100_C": {"easiest direction": {"r²SCAN": -11.4, "PBEsol": -12.5, "RPBE": -10.6, "spread": 1.9}, "perfect crystal": {"r²SCAN": 3.8, "PBEsol": 3.8, "RPBE": 4.7, "spread": 0.9}}, "at_400_C": {"easiest direction": {"r²SCAN": -0.3, "PBEsol": -0.9, "RPBE": 0.1, "spread": 1.0}, "perfect crystal": {"r²SCAN": 8.1, "PBEsol": 8.1, "RPBE": 8.6, "spread": 0.5}}}}, "structures": {"of": "Al in place of Si, with one Si vacancy, at the boundary, relaxed in r²SCAN", "cell_A": [[6.8128, -5.9878, 0.0], [6.8128, 5.9878, 0.0], [0.0, 0.0, 24.0096]], "boundary_at_z_A": 12.0, "symbols": "W W W W W W Si Si Si Si Si Si Si Si Si Si Si Si Si Si Si Si Si Si W W W W W W W W W W W W W W W W W W W W W W W W W W W W W W W W W W W W W W W W W W Si Si Si Si Si Si Si Si Si Si Si Si Si Si Si Si Si Si Si Si Si Si Si Si Si Si Si Si Si Si Si Si Si Si Si Si Si Si Si Si Si Si Si Si Si Si Si Si Si Si Si Si Si Si Si Si Si Si Si Si Si Si Si Si Si Si Si Si Si Si Si Si Si Si Si Si Al", "lowest_form_A": [[0.14, 4.98, 0.59], [4.12, 0.9, 22.95], [4.68, 4.98, 0.59], [8.66, 0.9, 22.95], [9.22, 4.98, 0.59], [13.2, 0.9, 22.95], [0.85, 2.56, 0.21], [2.73, 1.5, 1.09], [2.54, 4.21, 1.71], [1.9, 0.11, 22.13], [-0.33, 3.46, 22.42], [2.28, 4.47, 23.36], [5.39, 2.56, 0.21], [7.27, 1.5, 1.09], [7.08, 4.21, 1.71], [6.44, 0.11, 22.13], [4.22, 3.46, 22.42], [6.82, 4.47, 23.36], [9.93, 2.56, 0.21], [11.82, 1.5, 1.09], [11.62, 4.21, 1.71], [10.98, 0.11, 22.13], [8.76, 3.46, 22.42], [11.36, 4.47, 23.36], [0.37, 0.75, 2.12], [2.56, 2.48, 3.58], [0.29, 4.19, 5.07], [-2.0, 5.92, 6.54], [2.52, 1.65, 8.06], [0.21, 3.35, 9.5], [-2.02, 5.14, 10.96], [2.25, 0.86, 12.57], [2.04, 5.27, 14.14], [-0.24, 3.48, 15.55], [2.0, 1.78, 17.04], [4.25, 0.06, 18.53], [-0.31, 4.35, 20.03], [1.98, 2.64, 21.5], [4.91, 0.75, 2.12], [7.1, 2.47, 3.58], [4.83, 4.19, 5.07], [2.54, 5.92, 6.55], [7.06, 1.64, 8.03], [4.76, 3.37, 9.51], [2.46, 5.12, 11.04], [6.76, 1.0, 12.54], [6.52, 5.23, 14.11], [4.3, 3.48, 15.58], [6.54, 1.78, 17.05], [8.8, 0.07, 18.54], [4.23, 4.34, 20.03], [6.52, 2.64, 21.5], [9.45, 0.75, 2.12], [11.65, 2.47, 3.58], [9.37, 4.19, 5.06], [7.08, 5.92, 6.54], [11.6, 1.64, 8.04], [9.31, 3.35, 9.47], [7.11, 5.14, 10.99], [11.27, 0.94, 12.58], [11.08, 5.19, 14.09], [8.83, 3.5, 15.58], [11.08, 1.79, 17.06], [13.34, 0.07, 18.53], [8.77, 4.35, 20.03], [11.07, 2.64, 21.5], [0.27, 3.31, 2.6], [0.32, 5.9, 3.08], [2.56, 5.06, 4.11], [0.28, 1.62, 4.56], [2.54, 0.78, 5.59], [2.54, 3.35, 6.07], [0.26, 2.5, 7.07], [0.26, 5.08, 7.55], [2.5, 4.22, 8.59], [0.25, 0.79, 9.0], [0.22, 5.89, 10.08], [2.4, 2.63, 10.63], [0.11, 1.65, 11.39], [2.05, 2.7, 14.48], [-0.15, 1.77, 13.67], [2.04, 0.06, 15.06], [-0.25, 0.92, 16.09], [2.02, 4.35, 16.53], [-0.27, 5.21, 17.54], [-0.27, 2.65, 18.02], [1.97, 3.48, 19.05], [1.97, 0.91, 19.53], [-0.3, 1.76, 20.51], [1.93, 5.21, 20.98], [4.81, 3.31, 2.6], [4.86, 5.9, 3.08], [7.11, 5.06, 4.11], [4.82, 1.62, 4.56], [7.09, 0.77, 5.58], [7.08, 3.35, 6.05], [4.8, 2.52, 7.08], [4.79, 5.08, 7.56], [7.05, 4.24, 8.54], [4.78, 0.8, 8.99], [4.74, 5.87, 10.14], [7.08, 2.55, 10.42], [4.51, 1.59, 11.35], [5.99, 3.39, 12.3], [4.05, 4.41, 13.02], [4.36, 1.72, 13.71], [6.6, 2.64, 14.61], [6.56, 0.02, 15.0], [4.28, 0.9, 16.09], [6.55, 4.35, 16.55], [4.26, 5.21, 17.56], [4.26, 2.64, 18.03], [6.51, 3.48, 19.05], [6.52, 0.91, 19.54], [4.24, 1.76, 20.52], [6.48, 5.22, 20.98], [9.36, 3.31, 2.6], [9.4, 5.9, 3.09], [11.65, 5.06, 4.11], [9.37, 1.62, 4.56], [11.63, 0.77, 5.58], [11.63, 3.34, 6.05], [9.35, 2.51, 7.07], [9.34, 5.08, 7.54], [11.59, 4.24, 8.54], [9.33, 0.77, 9.01], [9.33, 5.89, 10.07], [11.61, 2.51, 10.42], [9.1, 1.6, 11.36], [10.63, 3.37, 12.34], [8.68, 4.44, 13.03], [8.88, 1.76, 13.73], [11.19, 2.65, 14.61], [11.1, 0.06, 15.07], [8.82, 0.91, 16.11], [11.1, 4.34, 16.54], [8.8, 5.21, 17.56], [8.8, 2.64, 18.04], [11.06, 3.48, 19.06], [11.06, 0.91, 19.54], [8.78, 1.76, 20.52], [11.02, 5.21, 20.98], [0.06, 4.31, 12.55]], "top_of_the_easiest_route_A": [[0.14, 4.98, 0.59], [4.12, 0.9, 22.95], [4.68, 4.98, 0.59], [8.66, 0.9, 22.95], [9.22, 4.98, 0.59], [13.2, 0.9, 22.95], [0.85, 2.56, 0.21], [2.73, 1.5, 1.09], [2.54, 4.21, 1.71], [1.9, 0.11, 22.13], [-0.33, 3.46, 22.42], [2.28, 4.47, 23.36], [5.39, 2.56, 0.21], [7.27, 1.5, 1.09], [7.08, 4.21, 1.71], [6.44, 0.11, 22.13], [4.22, 3.46, 22.42], [6.82, 4.47, 23.36], [9.93, 2.56, 0.21], [11.82, 1.5, 1.09], [11.62, 4.21, 1.71], [10.98, 0.11, 22.13], [8.76, 3.46, 22.42], [11.36, 4.47, 23.36], [0.39, 0.75, 2.12], [2.6, 2.46, 3.57], [0.34, 4.17, 5.07], [-1.93, 5.89, 6.54], [2.61, 1.6, 8.0], [0.32, 3.33, 9.52], [-1.88, 5.08, 11.0], [2.39, 0.84, 12.4], [1.89, 5.26, 14.09], [-0.4, 3.6, 15.66], [1.92, 1.78, 17.08], [4.2, 0.09, 18.54], [-0.35, 4.36, 20.05], [1.96, 2.64, 21.5], [4.94, 0.75, 2.12], [7.14, 2.46, 3.57], [4.89, 4.17, 5.06], [2.61, 5.89, 6.54], [7.15, 1.61, 8.04], [4.86, 3.33, 9.48], [2.69, 5.07, 10.96], [6.7, 0.98, 12.6], [6.42, 5.24, 14.05], [4.28, 3.53, 15.6], [6.48, 1.81, 17.07], [8.75, 0.08, 18.54], [4.2, 4.36, 20.04], [6.51, 2.64, 21.51], [9.48, 0.75, 2.12], [11.68, 2.46, 3.57], [9.43, 4.17, 5.06], [7.15, 5.89, 6.54], [11.7, 1.62, 8.04], [9.4, 3.31, 9.5], [7.21, 5.07, 10.95], [11.28, 0.91, 12.55], [10.98, 5.21, 14.07], [8.78, 3.51, 15.57], [11.0, 1.8, 17.07], [13.28, 0.09, 18.53], [8.74, 4.36, 20.04], [11.05, 2.64, 21.51], [0.29, 3.3, 2.6], [0.35, 5.88, 3.08], [2.61, 5.04, 4.11], [0.33, 1.61, 4.56], [2.61, 0.74, 5.56], [2.61, 3.32, 6.04], [0.34, 2.48, 7.07], [0.34, 5.04, 7.56], [2.61, 4.2, 8.52], [0.34, 0.78, 9.04], [0.35, 5.84, 10.13], [2.64, 2.46, 10.36], [-0.02, 1.46, 11.65], [1.51, 3.31, 12.19], [-0.39, 4.42, 13.13], [2.0, 0.08, 15.05], [-0.38, 0.97, 16.09], [1.95, 4.29, 16.45], [-0.33, 5.24, 17.57], [-0.34, 2.67, 18.06], [1.93, 3.5, 19.04], [1.93, 0.94, 19.52], [-0.33, 1.77, 20.52], [1.91, 5.22, 20.98], [4.84, 3.3, 2.6], [4.89, 5.89, 3.08], [7.16, 5.04, 4.11], [4.88, 1.6, 4.55], [7.15, 0.75, 5.57], [7.15, 3.32, 6.05], [4.89, 2.48, 7.06], [4.89, 5.06, 7.54], [7.15, 4.21, 8.53], [4.89, 0.75, 8.98], [4.9, 5.85, 10.1], [7.15, 2.52, 10.43], [4.62, 1.55, 11.35], [5.97, 3.4, 12.25], [4.03, 4.39, 13.13], [4.25, 1.82, 13.73], [6.55, 2.69, 14.59], [6.47, 0.1, 15.1], [4.17, 0.97, 16.09], [6.47, 4.38, 16.53], [4.19, 5.22, 17.55], [4.19, 2.66, 18.04], [6.47, 3.5, 19.05], [6.47, 0.92, 19.54], [4.21, 1.77, 20.52], [6.45, 5.22, 20.97], [9.38, 3.3, 2.6], [9.43, 5.88, 3.08], [11.7, 5.04, 4.11], [9.42, 1.6, 4.56], [11.7, 0.75, 5.57], [11.7, 3.32, 6.05], [9.43, 2.48, 7.07], [9.42, 5.04, 7.54], [11.69, 4.19, 8.55], [9.44, 0.75, 8.99], [9.43, 5.83, 10.05], [11.75, 2.48, 10.45], [9.1, 1.5, 11.38], [10.53, 3.34, 12.25], [8.63, 4.43, 13.08], [8.83, 1.74, 13.75], [11.16, 2.63, 14.59], [11.04, 0.1, 15.05], [8.76, 0.9, 16.11], [11.02, 4.38, 16.56], [8.74, 5.23, 17.56], [8.74, 2.66, 18.04], [11.01, 3.5, 19.06], [11.02, 0.92, 19.54], [8.75, 1.76, 20.52], [10.99, 5.22, 20.98], [0.73, 2.01, 14.13]]}, "run_times": ["search for forms and paths on the learned potential PET-MAD (143 atoms): 3,693 s on 16 vCPUs (AMD EPYC).", "r²SCAN relaxations of forms, paths and saddles in the DFT code, 10 runs (143 atoms): 19 to 141 s each on one H100.", "force constants on the learned potential PET-MAD, from which DFT's optimiser starts, 9 runs (143 atoms): 58 to 334 s each on 8 vCPUs (AMD EPYC, Intel Xeon).", "search for forms and paths on the learned potential PET-MAD, 10 runs (80 to 143 atoms): 2 to 212 s each on 8 vCPUs (AMD EPYC, Intel Xeon).", "r²SCAN single point, with a search for lower electronic states, in the DFT code, 11 runs (143 to 432 atoms): 22 to 51 s each on one H100.", "PBEsol stresses of the perfect crystal, for its lattice, in the DFT code (3 atoms): 22 s on 16 vCPUs (AMD EPYC).", "PBEsol single point, with a search for lower electronic states, in the DFT code, 6 runs (143 to 432 atoms): 16 to 29 s each on one H100.", "RPBE stresses of the perfect crystal, for its lattice, in the DFT code (3 atoms): 25 s on 16 vCPUs (AMD EPYC).", "RPBE single point, with a search for lower electronic states, in the DFT code, 7 runs (143 to 432 atoms): 16 to 31 s each on one H100.", "r²SCAN single point, with a search for lower electronic states, in the DFT code (144 atoms): 21 s on one H200.", "PBEsol single point, with a search for lower electronic states, in the DFT code (144 atoms): 18 s on one H200.", "r²SCAN relaxations of forms, paths and saddles in the DFT code, 6 runs (80 atoms): 100 to 506 s each on 8 vCPUs (AMD EPYC 9755).", "r²SCAN single point, with a search for lower electronic states, in the DFT code, 8 runs (80 to 81 atoms): 178 to 280 s each on 8 vCPUs (AMD EPYC, Intel Xeon).", "PBEsol single point, with a search for lower electronic states, in the DFT code, 5 runs (80 to 81 atoms): 87 to 144 s each on 8 vCPUs (AMD EPYC, AMD EPYC 9755).", "RPBE single point, with a search for lower electronic states, in the DFT code, 5 runs (80 to 81 atoms): 93 to 153 s each on 8 vCPUs (AMD EPYC, AMD EPYC 9755).", "r²SCAN relaxation (80 atoms): 28 s on 8 vCPUs (AMD EPYC).", "r²SCAN relaxation (431 atoms): 18 s on one H100."]}